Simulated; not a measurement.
{"property": "local vibrational modes of a defect", "host": "zinc-blende GaAs", "formula": "GaAs", "defect": "C on a site of As paired with an interstitial H", "symbol": "C_As–H_i", "charge": "0", "space_group_of_the_host": "F-43m", "series": ["Local modes of an interstitial H paired with another defect, in zinc-blende GaAs", "Local modes of C_As–H_i in zinc-blende GaAs, by charge", "Local modes of C_As–H_i(0) across hosts"], "method": "Every value is calculated by DFT, and not measured, in the plane-wave PAW program VASP 6.6.1, and is in the meta-GGA r²SCAN unless it's under another method's name. The cell has 64 sites, on the lattice of r²SCAN in our DFT code, with a shifted 2×2×2 k-mesh, a cutoff of 500 eV and the PAW files As_GW, C_GW_new, Ga_d_GW and H_GW. Each run began with a rough one in PBEsol. The form and spin that it starts from were the lowest at this charge in HSE06, in a search of many sites, shapes and spins in our DFT code, on an earlier build, in which this charge is stable for some Fermi levels. That leaves out states whose carrier spreads into the host's bands. Such a search misses a lower form in about 4% of cases. r²SCAN relaxed that start, and moved each light atom (H#2 and C#1) by ±0.02 Å along three axes. The other force constants began as the perfect supercell's in r²SCAN, with guessed springs for new bonds. Those that a local mode needs were then calculated, by further moves along it, until at least 95% of it lay along calculated moves. That analysis is by our own code. To compare methods, r²SCAN, the screened hybrid HSE06 and the GGAs PBEsol and RPBE were each set to relax the defect in a cell of 64 sites with one k-point, and to move it there along the highest of those modes, up to three (only the highest of a degenerate set), allowing for a small change in their shape. All keep that one lattice. Each method's own would change its values. A stretch's anharmonic levels solve Schrödinger's equation on r²SCAN's curve along that mode alone. That leaves out its coupling to bends, rotation and the neighbours' own motion, which matters most for H between two atoms or in a strong hydrogen bond. There is no dispersion term, spin–orbit coupling, temperature or zero-point expansion of the lattice.", "lab_check": "For modes of H, r²SCAN passed a check against 43 measured lines, mostly stretches, in Si, Ge, III–V and II–VI compounds and oxides. Taking the anharmonic fundamental where one is given, it was 3.3% off on average and 12% at worst, and its changes between defects in one host were 15% off, with the right sign in all 61 that were over 3%. Ten of those stretches have only a harmonic value, which was 5% too high on average. With the same anharmonic shifts, HSE06 was about 4% off (mostly too high), PBEsol 6% (mostly too low) and RPBE 3%. For modes of heavier atoms, r²SCAN passed a check against 45 measured lines in semiconductors, with none in an oxide. It found no mode for one. Its harmonic values of the rest were 2.0% off on average and 9% at worst, and its changes between defects in one host were 8% off, with the right sign in 269 of the 270 that were over 3%. HSE06 was about 2% off, and PBEsol and RPBE 3 to 4% too low. Over both H and heavier atoms, 45 isotope shifts were 4.6% off. Most of the measured lines were read in abstracts, reviews and tables, and no mode in a gap of the host's bands was among them.", "known_error": "No larger cell was tried in this host. In silicon, a cell of this size with this k-mesh mostly gave wavenumbers up to 3% lower than one of 216 sites, and another structure for H beside Pt or Ag. Harder PAW files at 950 eV changed 115 defects' modes by 0.5% on average and 7% at most. Moving every atom changed three defects' by at most 0.2%. A mode near a band's edge can count as local in one cell and not in another, and one can be missed if it's weakly localised, above all in a gap, or if it lies mostly on a displaced neighbour. Under 1,000 cm⁻¹ HSE06's values, which come from its forces, are now and then rough. ", "definitions": "A local mode here lies outside the perfect crystal's phonon bands (over 1% above their top, or in a gap and 2.5% clear of them), and has at least 30% of its kinetic energy on the light atoms and their neighbours. The defect's other atoms may have modes of their own, which are given apart, and only where they were calculated and lie over 2% above the bands. The point group is that of the atoms within about 3 Å of the defect, to 0.05 Å. Modes that it makes degenerate are given as one, at their mean, since the cell's shape and its k-points can split them, and can lower the point group too. Wavenumbers are harmonic unless they're called anharmonic, and are for each element's commonest isotope. Whether a mode shows in infrared absorption or Raman scattering isn't calculated. A light atom's force constants and own wavenumbers are with every other atom held, along its three principal axes, and aren't lines of a spectrum. Its quartiles are those of the wavenumbers among which its kinetic energy along that axis is shared once all atoms move. Inside the host's bands these are rough, since they rest mostly on the perfect crystal's force constants, and are no sharp lines. A small v is a vacancy.", "structure_in_r²SCAN": {"shape": "One C lies 0.31 Å from a 4-fold site of As, with 1 H at 1.11 Å and 3 Ga at 2.04 Å. One H lies between the sites, with 1 C at 1.11 Å and 4 Ga at 2.17 to 2.55 Å. Those two atoms are 1.11 Å apart.", "point_group": "C3v", "atoms_Å": {"C#1": "0.000 0.000 0.000", "H#2": "-0.643 -0.644 -0.643", "Ga#3": "1.097 1.097 -1.318", "Ga#4": "1.098 -1.318 1.097", "Ga#5": "-1.318 1.097 1.097"}, "largest_force_left_eV/Å": 0.007}, "electrons_in_r²SCAN": {"net_spin_μB": 0, "least_gap_within_one_spin_at_the_k_point_eV": 1.57, "energies_of_other_net_spins_above_it_unrelaxed_with_64_sites_and_one_k_point_eV": {"2 μB": 1.58}}, "top_of_the_host's_phonon_bands_in_r²SCAN": "285 cm⁻¹, from the force constants of a perfect cell of 216 sites. Those lack the long-range field of the longest longitudinal optical waves, which may lie higher, or in a gap. Without that field a gap among the optical bands can also close, and a mode in it then isn't listed.", "local_modes": [{"r²SCAN_wavenumber_cm⁻¹": 2798, "degeneracy": 1, "lies": "881% above the host's phonon bands", "motion": "It mainly stretches C#1–H#2.", "shares_of_its_kinetic_energy": {"H#2": 0.93, "C#1": 0.07}, "moves_for_a_longest_of_1": {"C#1": "0.05 0.05 0.05", "H#2": "-0.58 -0.58 -0.58"}, "changes_of_bonds_with_those_moves": {"C#1–H#2": 1.08}, "direction_of_H#2's_move": "0° from a ⟨111⟩ direction", "isotopes_in_r²SCAN": [{"change": "D in place of H at H#2", "wavenumber_cm⁻¹": 2051, "shift_cm⁻¹": -746.8, "ratio_of_H's_to_D's": 1.364}, {"change": "¹³C in place of ¹²C at C#1", "wavenumber_cm⁻¹": 2790, "shift_cm⁻¹": -7.8}], "anharmonic_in_r²SCAN": {"fundamental_cm⁻¹": 2636, "change_from_the_harmonic_%": -5.8, "first_overtone_cm⁻¹": 5114, "fundamental_with_D_cm⁻¹": 1964, "ratio_of_H's_to_D's": 1.342, "change_in_C#1–H#2_in_Å_and_energy_in_eV": ["-0.290 2.172", "-0.145 0.384", "0.000 0.000", "0.145 0.209", "0.290 0.628", "0.435 1.093", "0.580 1.565"]}, "by_method_with_64_sites_and_one_k_point_cm⁻¹": {"r²SCAN": 2832, "HSE06": 2915, "PBEsol": 2780, "RPBE": 2837}, "methods'_range_as_%_of_their_mean": 4.8}, {"r²SCAN_wavenumber_cm⁻¹": 769, "degeneracy": 2, "split_in_this_cell_into_cm⁻¹": [769, 768], "lies": "169% above the host's phonon bands", "motion": "H#2 moves across its bond to C#1: a bend, or wag.", "shares_of_its_kinetic_energy": {"H#2": 0.8, "C#1": 0.19}, "isotopes_in_r²SCAN": [{"change": "D in place of H at H#2", "no_value": "It then mixes with other modes, or no longer counts as local."}, {"change": "¹³C in place of ¹²C at C#1", "wavenumber_cm⁻¹": 763, "shift_cm⁻¹": -5.4}], "by_method_with_64_sites_and_one_k_point_cm⁻¹": {"r²SCAN": 792, "HSE06": 800, "PBEsol": 763, "RPBE": 765}, "methods'_range_as_%_of_their_mean": 4.8}, {"r²SCAN_wavenumber_cm⁻¹": 558, "degeneracy": 2, "split_in_this_cell_into_cm⁻¹": [558, 558], "lies": "96% above the host's phonon bands", "shares_of_its_kinetic_energy": {"C#1": 0.73, "H#2": 0.18, "Ga#3": 0.03, "Ga#4": 0.03, "Ga#5": 0.03}, "isotopes_in_r²SCAN": [{"change": "D in place of H at H#2", "wavenumber_cm⁻¹": 480, "shift_cm⁻¹": -78.1, "ratio_of_H's_to_D's": 1.163}, {"change": "¹³C in place of ¹²C at C#1", "wavenumber_cm⁻¹": 542, "shift_cm⁻¹": -16.4}], "by_method_with_64_sites_and_one_k_point_cm⁻¹": {"r²SCAN": 558, "HSE06": 569, "PBEsol": 550, "RPBE": 556}, "methods'_range_as_%_of_their_mean": 3.4}, {"r²SCAN_wavenumber_cm⁻¹": 451, "degeneracy": 1, "lies": "58% above the host's phonon bands", "shares_of_its_kinetic_energy": {"C#1": 0.84, "H#2": 0.07, "Ga#3": 0.03, "Ga#4": 0.03, "Ga#5": 0.03}, "moves_for_a_longest_of_1": {"C#1": "-0.58 -0.58 -0.58", "H#2": "-0.55 -0.56 -0.56", "Ga#3": "0.05 0.05 -0.01", "Ga#4": "0.05 -0.01 0.05", "Ga#5": "-0.01 0.05 0.05"}, "changes_of_bonds_with_those_moves": {"C#1–Ga#5": 0.31, "C#1–Ga#3": 0.31, "C#1–Ga#4": 0.31}, "direction_of_C#1's_move": "0° from a ⟨111⟩ direction", "isotopes_in_r²SCAN": [{"change": "D in place of H at H#2", "wavenumber_cm⁻¹": 437, "shift_cm⁻¹": -14.2, "ratio_of_H's_to_D's": 1.033}, {"change": "¹³C in place of ¹²C at C#1", "wavenumber_cm⁻¹": 436, "shift_cm⁻¹": -14.8}]}], "light_atoms_in_r²SCAN": [{"atom": "H#2", "neighbours_Å": {"C#1": 1.114}, "principal_axes": [{"axis": "-0.58 -0.58 -0.58", "force_constant_eV/Å²": 27.0, "own_wavenumber_cm⁻¹": 2697, "quartiles_cm⁻¹": [2800, 2800, 2800]}, {"axis": "-0.28 -0.53 0.80", "force_constant_eV/Å²": 1.96, "own_wavenumber_cm⁻¹": 727, "quartiles_cm⁻¹": [770, 770, 770]}, {"axis": "-0.77 0.62 0.15", "force_constant_eV/Å²": 1.96, "own_wavenumber_cm⁻¹": 727, "quartiles_cm⁻¹": [770, 770, 770]}], "harmonic_zero_point_energy_saved_by_D_meV": 73}, {"atom": "C#1", "neighbours_Å": {"H#2": 1.114, "Ga#5": 2.036, "Ga#3": 2.036, "Ga#4": 2.036}, "principal_axes": [{"axis": "-0.58 -0.58 -0.58", "force_constant_eV/Å²": 32.7, "own_wavenumber_cm⁻¹": 861, "quartiles_cm⁻¹": [450, 450, 450]}, {"axis": "-0.80 0.24 0.55", "force_constant_eV/Å²": 15.1, "own_wavenumber_cm⁻¹": 586, "quartiles_cm⁻¹": [560, 560, 560]}, {"axis": "0.18 -0.78 0.60", "force_constant_eV/Å²": 15.1, "own_wavenumber_cm⁻¹": 586, "quartiles_cm⁻¹": [560, 560, 560]}]}], "bonds_by_method_with_64_sites_and_one_k_point_Å": {"C#1–H#2": {"r²SCAN": 1.11, "HSE06": 1.106, "PBEsol": 1.121, "RPBE": 1.112}}, "host_crystal": {"primitive_cell_Å": ["2.8340 -2.8341 0.0000", "-2.8340 0.0000 -2.8340", "2.8340 2.8341 0.0000"], "supercell_matrices": {"64 sites": [[2, 4, 2], [2, 0, 2], [2, 0, -2]]}}, "run_times": ["r²SCAN relaxation, force constants and local modes, in VASP, in the small cell, on a 2×2×2 k-mesh (65 atoms): 4,258 s on 32 vCPUs (AMD EPYC).", "r²SCAN relaxation and displacements, in VASP, in the small cell (65 atoms): 1,089 s on 16 vCPUs (AMD EPYC).", "HSE06 relaxation and displacements, in VASP, in the small cell (65 atoms): 1,994 s on 32 vCPUs (AMD EPYC).", "PBEsol relaxation and displacements, in VASP, in the small cell (65 atoms): 477 s on 16 vCPUs (AMD EPYC).", "RPBE relaxation and displacements, in VASP, in the small cell (65 atoms): 436 s on 16 vCPUs (AMD EPYC).", "r²SCAN single point at another spin, in VASP, in the small cell (65 atoms): 162 s on 32 vCPUs (Intel Xeon)."]}